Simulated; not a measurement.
{"formula": "Co5PtS8", "space_group": "F-43m", "property": "magnetic ground state among collinear orders", "method": {"name": "r²SCAN", "program": "dft", "known_error": "On metals of V to Ni other than oxides and halides in our tests, it told rightly whether a magnet has a net moment or is an antiferromagnet in 82 of 96, made strong magnets' net moments 14% too large on average, and gave moments to 13 of 22 that have no magnetic order. Its competing phases and elements may have used one too. Put on one zero, their energies agreed within 0.13 meV per atom in nine of ten, but about one magnetic run in fifty ended in another state."}, "notes": ["The moments are spins alone, and a site's is that within a sphere whose radius is about 0.4 of its atom's shortest bond.", "A label such as Co1 counts that element's sites, in the structure's order.", "The values with spin–orbit coupling rest on a further run, with no atom moved and the spins started along c. All the others leave it out.", "The polarisation is averaged over about 0.1 eV.", "Moments that are too large can reverse the polarisation's sign, as they do in iron.", "In our tests r²SCAN made most magnetic metals' net moments too large, a few by over half. A weak moment can be several times too large, and even a large one may not be real.", "Without a U, r²SCAN can turn an insulating sulfide or selenide with moments into a metal, as r²SCAN did GaV₄S₈ in our tests, though most such metals had no gap in HSE06 either."], "caution": "Some of these results are doubtful; see the notes after them.", "structure": {"cell": {"a": 9.466}, "sites": [["Co", "4a", 0, 0, 0], ["Co", "16e", 0.625, 0.625, 0.625], ["Pt", "4c", 0.25, 0.25, 0.25], ["S", "16e", 0.3897, 0.3897, 0.3897], ["S", "16e", 0.8641, 0.8641, 0.8641]], "relaxed_in": "r²SCAN", "starting_structure": "a guess, made by putting other elements into another crystal's structure, and relaxing or resizing it with learned potentials"}, "values": {"magnetic_order": "ferromagnetic", "kind_of_order_is_decided_in_this_method": true, "net_moment_μB_per_formula_unit": 1.04, "magnetisation_T": 0.057, "site_moments_μB": {"Co1": 1.84, "Co2": -0.09, "Pt": -0.18, "S1": -0.03}, "spin_polarisation_at_fermi_level_percent": 63, "with_spin_orbit": {"sizes_of_spin_moments_μB": {"Co": {"from": 0.09, "to": 1.84}, "Pt": 0.18}, "net_spin_moment_μB_per_formula_unit": 1.06}, "without_it_on_the_same_k_points": {"sizes_of_spin_moments_μB": {"Co": {"from": 0.1, "to": 1.84}, "Pt": 0.19}, "net_spin_moment_μB_per_formula_unit": 1.0}, "list_of_orders": [{"order": "parallel spins", "energy_meV_per_magnetic_atom": 0}, {"order": "spins opposed in 1/4 of the Co1–Co1 pairs at 6.69 Å", "energy_meV_per_magnetic_atom": 44}, {"order": "spins opposed in half of the Co1–Co1 pairs at 6.69 Å", "energy_meV_per_magnetic_atom": 71}, {"order": "spins opposed in 2/3 of the Co1–Co1 pairs at 6.69 Å", "energy_meV_per_magnetic_atom": 75}]}, "ground_state": {"method": "r²SCAN", "program": "dft", "energy_above_hull_meV_per_atom": 51}, "notes_on_the_results": {"notes": ["By their coarse meshes of k-points, the list's energies can be several meV off.", "This is the lowest state found from 24 collinear starts. The list's distances and energies, per magnetic atom, are from rougher runs with fewer k-points, on the structure relaxed from parallel spins. With the two compared states relaxed and with the full k-points, the best other state of short period lies 72 meV per magnetic atom higher. An order that turns over less often, as with two layers up and two down, lies closer to parallel spins, at +44 meV per magnetic atom with the full k-points, but isn't counted as the best other state. The list leaves out the state without moments, which lies at +533. The atoms that count as magnetic here are 1/5 of the Co.", "The minority spin has a gap of 0.24 eV, with the Fermi level within 0.05 eV of its lower edge."]}}